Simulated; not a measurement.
{"series": "Pairs of F on a site of O with a defect on a site of O in polar orthorhombic HfO2, at the charge +1", "what_changes": "the partner", "about": "These values are gathered from the members' own records, and the series may have further members that aren't given here. A pair of members is compared in the methods that have both. The methods disagree on it if two put it in opposite orders, each by more than any stated margin, and it's otherwise too close to tell if one is within that margin. Signs are counted likewise. A percentage is null where the mean size is within the margin. Agreement between methods doesn't show that they're right.", "quantities": [{"quantity": "the relaxation volume with the Fermi level tied to the conduction band's edge, in Å³", "methods_and_checks": ["Plane-wave PAW DFT, from supercells' stresses, with each method on its own lattice. Against measurements, and as a share of their mean size, HSE06 missed the volumes of 12 dopants in Si, Ge, GaAs and diamond by 20% on average, the pressure shifts of 16 levels in Si, Ge, GaAs and InP by 19%, and the traceless dipoles of 6 defects in Si and diamond by 26%, with every clear sign right. Most of those levels' shifts are largely the band's own. No other host was checked, and so no oxide or nitride."], "members": [{"member": "C on a site of O", "HSE06": 8.6, "DD-r²SCAN": 8.6, "r²SCAN": 8.7}, {"member": "N on a site of O", "HSE06": 4.1, "DD-r²SCAN": 4.2, "r²SCAN": 4.2}, {"member": "a vacancy of O", "HSE06": 0.0, "DD-r²SCAN": 0.2, "r²SCAN": 0.1}], "agreement": {"margin": 0.7, "all methods": {"on_each_member's_sign": {"agree": 2, "disagree": 0, "too_close_to_tell": 1}, "on_each_pair's_order": {"agree": 3, "disagree": 0}}, "DD-r²SCAN against HSE06": {"on_each_member's_sign": {"agree": 2, "disagree": 0, "too_close_to_tell": 1}, "on_each_pair's_order": {"agree": 3, "disagree": 0}, "mean_difference": 0.1, "mean_absolute_difference_as_percent_of_the_mean_size": 2.4, "mean_absolute_difference_in_changes_between_members_as_percent_of_their_mean_size": 2.3}, "r²SCAN against HSE06": {"on_each_member's_sign": {"agree": 2, "disagree": 0, "too_close_to_tell": 1}, "on_each_pair's_order": {"agree": 3, "disagree": 0}, "mean_difference": 0.1, "mean_absolute_difference_as_percent_of_the_mean_size": 2.4, "mean_absolute_difference_in_changes_between_members_as_percent_of_their_mean_size": 0.0}}}]}